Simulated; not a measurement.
{"series": "Selective deposition: MoF₆ [molybdenum hexafluoride] on a layer of BuSH [butanethiol] on each surface", "what_changes": "the surface", "about": "These values are gathered from the members' own records, and the series may have further members that aren't given here. A pair of members is compared in the methods that have both. The methods disagree on it if two put it in opposite orders, each by more than any stated margin, and it's otherwise too close to tell if one is within that margin. Signs are counted likewise. A percentage is null where the mean size is within the margin. Agreement between methods doesn't show that they're right.", "quantities": [{"quantity": "the whole precursor's adsorption energy on the full layer, in eV", "methods_and_checks": ["Plane-wave PAW DFT on slabs in the DFT code. Learned potentials proposed the structures, r²SCAN+rVV10 converged them, and any other method is a single point on those. Energies have no zero-point terms. Each member has the fastest of its searched reactions, by transition-state theory at 250 °C and 10 Pa, so the sort can change along the series. A product can fall back until its by-product leaves, or until a further step uses it up, which is assumed to take a second. An H atom that splits off an arriving molecule on a metal is assumed not to return. The layer is one packing in a small periodic cell, on an ideal slab, and a missing molecule repeats in every cell. A real layer has a range of gaps, and boundaries and dirt, and can spread aside to make room. A co-reactant can also change it, as by hydrolysing a silane's remaining ligands. So these numbers don't say whether a real film grows. No barrier in a layer has been checked against a measurement. Forty cases on layers were searched again, from another seed and with twice the effort. In r²SCAN+rVV10, 76 bound states moved by 0.06 eV on average (5% of the binding), and three were lower by 0.2 to 0.9 eV. 126 reactions' tops moved by 0.15 eV (13% of their mean distance from the gas's level): 12 were lower by 0.2 to 1.3 eV, and 14 higher by 0.2 to 1.0. So the fastest rate at 250 °C moved over a hundredfold on 17 of 75 faces. Both searches share their potentials and their rules for sites, and can miss the same path. These are calculated steps on ideal slabs, and no forecast of whether or where a film grows, even where the methods agree. A rule that we built on such steps called 22 of 50 published cases of selective deposition rightly (44%), where always saying “no selectivity” gets 25."], "members": [{"member": "bare TiN(100)", "note": "It's held by a transfer of charge, with no bond, and so this depends on its coverage.", "r²SCAN+rVV10": -0.91, "rev-vdW-DF2": -0.74, "optB88-vdW": -0.92}, {"member": "bare W(110)", "note": "It's held by a transfer of charge, with no bond, and so this depends on its coverage.", "r²SCAN+rVV10": -1.67, "rev-vdW-DF2": -1.34, "optB88-vdW": -1.56}]}, {"quantity": "the energy of the fastest reaction's top on the full layer, from the reactants, in eV"}, {"quantity": "the whole precursor's adsorption energy on the layer with one molecule missing, in eV", "methods_and_checks": ["Plane-wave PAW DFT on slabs in the DFT code. Learned potentials proposed the structures, r²SCAN+rVV10 converged them, and any other method is a single point on those. Energies have no zero-point terms. Each member has the fastest of its searched reactions, by transition-state theory at 250 °C and 10 Pa, so the sort can change along the series. A product can fall back until its by-product leaves, or until a further step uses it up, which is assumed to take a second. An H atom that splits off an arriving molecule on a metal is assumed not to return. The layer is one packing in a small periodic cell, on an ideal slab, and a missing molecule repeats in every cell. A real layer has a range of gaps, and boundaries and dirt, and can spread aside to make room. A co-reactant can also change it, as by hydrolysing a silane's remaining ligands. So these numbers don't say whether a real film grows. No barrier in a layer has been checked against a measurement. Forty cases on layers were searched again, from another seed and with twice the effort. In r²SCAN+rVV10, 76 bound states moved by 0.06 eV on average (5% of the binding), and three were lower by 0.2 to 0.9 eV. 126 reactions' tops moved by 0.15 eV (13% of their mean distance from the gas's level): 12 were lower by 0.2 to 1.3 eV, and 14 higher by 0.2 to 1.0. So the fastest rate at 250 °C moved over a hundredfold on 17 of 75 faces. Both searches share their potentials and their rules for sites, and can miss the same path. These are calculated steps on ideal slabs, and no forecast of whether or where a film grows, even where the methods agree. A rule that we built on such steps called 22 of 50 published cases of selective deposition rightly (44%), where always saying “no selectivity” gets 25."], "members": [{"member": "bare TiN(100)", "note": "It binds more strongly beyond a barrier to its entry. It's held by a transfer of charge, with no bond, and so this depends on its coverage.", "r²SCAN+rVV10": -1.12, "rev-vdW-DF2": -0.9, "optB88-vdW": -1.12}, {"member": "bare W(110)", "r²SCAN+rVV10": -3.65, "rev-vdW-DF2": -2.58, "optB88-vdW": -2.86}]}, {"quantity": "the energy of the fastest reaction's top on the layer with one molecule missing, from the reactants, in eV"}]}